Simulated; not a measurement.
{"series": "Diffusion of Zn along the Σ13 (431)[-111] symmetric tilt boundary of metals", "what_changes": "the host", "about": "These values are gathered from the members' own records, and the series may have further members that aren't given here. A pair of members is compared in the methods that have both. The methods disagree on it if two put it in opposite orders, each by more than any stated margin, and it's otherwise too close to tell if one is within that margin. Signs are counted likewise. A percentage is null where the mean size is within the margin. Agreement between methods doesn't show that they're right.", "quantities": [{"quantity": "activation energy in the easiest direction, in eV", "methods_and_checks": ["r²SCAN forms and saddles in the DFT code, from a learned potential's search, with the other methods as single points on those structures, scaled to their own lattices. They're at 0 K, with one defect in a small periodic cell. Each activation energy counts from the lowest state in its own cell, so a boundary that binds the mover can have a higher one than the crystal and still carry more. H, B, C, N and O were made to travel only as interstitials. This sort missed its lab check, of activation energies in metals. Differences between guests in one metal were off by 0.41 eV, or 148% of their measured size. Differences between metals' self-diffusion were off by 0.50 eV, or 54% of their measured size. Most guests' measurements are of the triple product, which includes segregation, and were compared with the route's top over the guest in the perfect crystal. The median of three of our higher-energy boundaries stood for a polycrystal. Each was taken in its easiest direction, though a real polycrystal needs the harder ones too."], "members": [{"member": "Cu (fcc)", "note": "For Zn as an interstitial, or on a site beside an interstitial Cu atom, at the boundary: its highest hop along [-111] moves 5 atoms at once, by 9.1 Å in all, in a cell only 9.8 Å wide, so its barrier may depend on that width.", "r²SCAN": 1.35, "PBEsol": 1.44, "RPBE": 1.2}, {"member": "Mo (bcc)", "r²SCAN": 2.19, "PBEsol": 2.18, "RPBE": 2.09}], "agreement": {"margin": 0.05, "all methods": {"on_each_member's_sign": {"agree": 2, "disagree": 0}, "on_each_pair's_order": {"agree": 1, "disagree": 0}}, "PBEsol against r²SCAN": {"on_each_member's_sign": {"agree": 2, "disagree": 0}, "on_each_pair's_order": {"agree": 1, "disagree": 0}, "mean_difference": 0.04, "mean_absolute_difference_as_percent_of_the_mean_size": 2.8, "mean_absolute_difference_in_changes_between_members_as_percent_of_their_mean_size": 11.9}, "RPBE against r²SCAN": {"on_each_member's_sign": {"agree": 2, "disagree": 0}, "on_each_pair's_order": {"agree": 1, "disagree": 0}, "mean_difference": -0.125, "mean_absolute_difference_as_percent_of_the_mean_size": 7.1, "mean_absolute_difference_in_changes_between_members_as_percent_of_their_mean_size": 6.0}}}, {"quantity": "segregation energy of the lowest state, in eV (negative where it's bound)", "methods_and_checks": ["r²SCAN forms and saddles in the DFT code, from a learned potential's search, with the other methods as single points on those structures, scaled to their own lattices. They're at 0 K, with one defect in a small periodic cell. Each activation energy counts from the lowest state in its own cell, so a boundary that binds the mover can have a higher one than the crystal and still carry more. H, B, C, N and O were made to travel only as interstitials. This sort missed its lab check, of activation energies in metals. Differences between guests in one metal were off by 0.41 eV, or 148% of their measured size. Differences between metals' self-diffusion were off by 0.50 eV, or 54% of their measured size. Most guests' measurements are of the triple product, which includes segregation, and were compared with the route's top over the guest in the perfect crystal. The median of three of our higher-energy boundaries stood for a polycrystal. Each was taken in its easiest direction, though a real polycrystal needs the harder ones too."], "members": [{"member": "Cu (fcc)", "note": "For Zn as an interstitial, or on a site beside an interstitial Cu atom, at the boundary: its highest hop along [-111] moves 5 atoms at once, by 9.1 Å in all, in a cell only 9.8 Å wide, so its barrier may depend on that width.", "r²SCAN": -0.19, "PBEsol": -0.2, "RPBE": -0.18}, {"member": "Mo (bcc)", "r²SCAN": -0.43, "PBEsol": -0.38, "RPBE": -0.33}], "agreement": {"margin": 0.05, "all methods": {"on_each_member's_sign": {"agree": 2, "disagree": 0}, "on_each_pair's_order": {"agree": 1, "disagree": 0}}, "PBEsol against r²SCAN": {"on_each_member's_sign": {"agree": 2, "disagree": 0}, "on_each_pair's_order": {"agree": 1, "disagree": 0}, "mean_difference": 0.02, "mean_absolute_difference_as_percent_of_the_mean_size": 9.7, "mean_absolute_difference_in_changes_between_members_as_percent_of_their_mean_size": 25.0}, "RPBE against r²SCAN": {"on_each_member's_sign": {"agree": 2, "disagree": 0}, "on_each_pair's_order": {"agree": 1, "disagree": 0}, "mean_difference": 0.055, "mean_absolute_difference_as_percent_of_the_mean_size": 17.7, "mean_absolute_difference_in_changes_between_members_as_percent_of_their_mean_size": 37.5}}}, {"quantity": "activation energy in the easiest direction less the perfect crystal's, in eV", "methods_and_checks": ["r²SCAN forms and saddles in the DFT code, from a learned potential's search, with the other methods as single points on those structures, scaled to their own lattices. They're at 0 K, with one defect in a small periodic cell. Each activation energy counts from the lowest state in its own cell, so a boundary that binds the mover can have a higher one than the crystal and still carry more. H, B, C, N and O were made to travel only as interstitials. This sort missed its lab check, of activation energies in metals. Differences between guests in one metal were off by 0.41 eV, or 148% of their measured size. Differences between metals' self-diffusion were off by 0.50 eV, or 54% of their measured size. Most guests' measurements are of the triple product, which includes segregation, and were compared with the route's top over the guest in the perfect crystal. The median of three of our higher-energy boundaries stood for a polycrystal. Each was taken in its easiest direction, though a real polycrystal needs the harder ones too."], "members": [{"member": "Cu (fcc)", "note": "For Zn as an interstitial, or on a site beside an interstitial Cu atom, at the boundary: its highest hop along [-111] moves 5 atoms at once, by 9.1 Å in all, in a cell only 9.8 Å wide, so its barrier may depend on that width.", "r²SCAN": -0.56, "PBEsol": -0.57, "RPBE": -0.44}, {"member": "Mo (bcc)", "r²SCAN": -2.17, "PBEsol": -2.0, "RPBE": -1.83}], "agreement": {"margin": 0.05, "all methods": {"on_each_member's_sign": {"agree": 2, "disagree": 0}, "on_each_pair's_order": {"agree": 1, "disagree": 0}}, "PBEsol against r²SCAN": {"on_each_member's_sign": {"agree": 2, "disagree": 0}, "on_each_pair's_order": {"agree": 1, "disagree": 0}, "mean_difference": 0.08, "mean_absolute_difference_as_percent_of_the_mean_size": 6.6, "mean_absolute_difference_in_changes_between_members_as_percent_of_their_mean_size": 11.2}, "RPBE against r²SCAN": {"on_each_member's_sign": {"agree": 2, "disagree": 0}, "on_each_pair's_order": {"agree": 1, "disagree": 0}, "mean_difference": 0.23, "mean_absolute_difference_as_percent_of_the_mean_size": 16.8, "mean_absolute_difference_in_changes_between_members_as_percent_of_their_mean_size": 13.7}}}, {"quantity": "activation energy of that mover's dilute flux in the easiest direction less the perfect crystal's, in eV (with the segregation energy counted)", "methods_and_checks": ["r²SCAN forms and saddles in the DFT code, from a learned potential's search, with the other methods as single points on those structures, scaled to their own lattices. They're at 0 K, with one defect in a small periodic cell. Each activation energy counts from the lowest state in its own cell, so a boundary that binds the mover can have a higher one than the crystal and still carry more. H, B, C, N and O were made to travel only as interstitials. This sort missed its lab check, of activation energies in metals. Differences between guests in one metal were off by 0.41 eV, or 148% of their measured size. Differences between metals' self-diffusion were off by 0.50 eV, or 54% of their measured size. Most guests' measurements are of the triple product, which includes segregation, and were compared with the route's top over the guest in the perfect crystal. The median of three of our higher-energy boundaries stood for a polycrystal. Each was taken in its easiest direction, though a real polycrystal needs the harder ones too."], "members": [{"member": "Cu (fcc)", "note": "For Zn as an interstitial, or on a site beside an interstitial Cu atom, at the boundary: its highest hop along [-111] moves 5 atoms at once, by 9.1 Å in all, in a cell only 9.8 Å wide, so its barrier may depend on that width.", "r²SCAN": -0.75, "PBEsol": -0.77, "RPBE": -0.62}, {"member": "Mo (bcc)", "r²SCAN": -2.6, "PBEsol": -2.38, "RPBE": -2.16}], "agreement": {"margin": 0.05, "all methods": {"on_each_member's_sign": {"agree": 2, "disagree": 0}, "on_each_pair's_order": {"agree": 1, "disagree": 0}}, "PBEsol against r²SCAN": {"on_each_member's_sign": {"agree": 2, "disagree": 0}, "on_each_pair's_order": {"agree": 1, "disagree": 0}, "mean_difference": 0.1, "mean_absolute_difference_as_percent_of_the_mean_size": 7.2, "mean_absolute_difference_in_changes_between_members_as_percent_of_their_mean_size": 13.0}, "RPBE against r²SCAN": {"on_each_member's_sign": {"agree": 2, "disagree": 0}, "on_each_pair's_order": {"agree": 1, "disagree": 0}, "mean_difference": 0.285, "mean_absolute_difference_as_percent_of_the_mean_size": 17.0, "mean_absolute_difference_in_changes_between_members_as_percent_of_their_mean_size": 16.8}}}]}